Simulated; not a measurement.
{"title": "Ordered monolayers of R–NH₂ (R = octyl) on bare θ-TaN(0001), ending in Ta", "method": "Plane-wave PAW DFT in VASP 6.6.1, at 0 K with no vibrations. rev-vdW-DF2 relaxed the structures, and r²SCAN+rVV10, optB88-vdW and BEEF-vdW are single points on those. The three vdW-DFs use VASP's recommended PAW datasets at 500 eV, and r²SCAN+rVV10 harder ones at 600 eV. The single points have real-space projectors, a dipole correction and on a metal a finer mesh of k-points than the relaxations. Smearing is Gaussian, of 0.15 eV on a metal and otherwise 0.03, and energies are extrapolated to none. At each density, rigid molecules with extended chains were packed from random starts, the learned potential PET-MAD-S with D3 relaxed and varied the best of those, and DFT relaxed the lowest few. The free molecule is the lowest of up to four conformers, with its chain extended.", "known_errors": "This kind of calculation missed our marks against measured monolayers, each of which was compared at its measured density, or else at the one with the lowest energy per molecule. For 33 layers the change of work function was off by 0.5 to 0.6 eV (69 to 87%, by the functional), mostly too negative, which is about as poor as guessing one value. Only 8 of those were measured from a clean face, and there rev-vdW-DF2 was off by 0.4 eV (56%). The tilts of 22 were off by 23° (109%), mostly too large. The thicknesses of 13 were off by 18%, and the densities of 18 by 19%, both mostly too small. The energies are unchecked. A second, harder search of 55 random layers found a packing over 0.1 eV lower for 3 of them, by up to 0.3 eV (16%). It moved their changes of work function, which depend strongly on the packing, by about 0.14 eV (12%) on average, and by up to 1.6 eV. Finer k-points moved 16 layers' energies by at most 0.02 eV (0.3% on average). The layer is a perfect crystal with at most three molecules in its cell, on a flat face. So small a cell can space the heads unevenly, which overstates a layer's crowding. A real layer has disordered chains, domains and pinholes, and may rebuild the face, as thiolates do on Cu, Ag and Au by binding adatoms. The search started from the stated form of the head, with acidic protons free to move, so another form may be lower. No barrier to forming the layer, or to its falling apart, was calculated. The energies leave out the entropy that a gas loses on binding, and any solvent, so they don't by themselves say which density forms. ", "face": {"name": "bare θ-TaN(0001), ending in Ta", "made": "The slab was cut from the bulk crystal, with 7 atomic layers, and Ta outermost on both sides. The lowest 3 are held at the bulk's places. It keeps the lattice constants of r²SCAN+rVV10, and was relaxed again in each layer's own cell.", "caveat": "θ-TaN has the structure of WC, and isn't the usual hexagonal phase, ε. Barrier films are mostly cubic or amorphous.", "known_error": "The values are for the face as it was prepared, unless a doubt says otherwise."}, "molecule": {"formula": "C₈H₁₉N", "smiles": "NCCCCCCCC", "R": "octyl"}, "equation": "R–NH₂ → RNH₂*", "notation": "* marks what is on the face, and a negative energy is downhill from the clean face and the gas. A tilt is from the face's normal, and the thickness runs from the clean face's highest atom to each molecule's highest, both other than H, and is averaged over the cell's molecules. The change of work function is that of the vacuum level over the face, against that under the slab.", "layers": [{"molecules_per_nm²": 5.38, "area_per_molecule_Å²": 18.6, "molecules_in_the_cell": 2, "k_points": "6×9", "energy_per_area_in_rev-vdW-DF2_eV_per_nm²": -8.5, "work_function_of_the_clean_slab_eV": {"rev-vdW-DF2": 5.29, "r²SCAN+rVV10": 5.24, "optB88-vdW": 5.27, "BEEF-vdW": 5.25}, "tilt_of_each_tail_degrees": [23, 26], "thickness_Å": 11.6, "gauche_bonds_within_the_cell's_tails": 0, "each_molecule's_bonds_to_the_face_Å": ["N–Ta 2.35", "N–Ta 2.37"], "packings_relaxed_with_the_potential": 80, "DFT's_other_packings_above_it_eV_per_molecule": [0.02, 0.14]}, {"molecules_per_nm²": 4.48, "area_per_molecule_Å²": 22.3, "molecules_in_the_cell": 1, "k_points": "9×9", "energy_per_area_in_rev-vdW-DF2_eV_per_nm²": -7.7, "work_function_of_the_clean_slab_eV": {"rev-vdW-DF2": 5.31, "r²SCAN+rVV10": 5.25, "optB88-vdW": 5.27, "BEEF-vdW": 5.26}, "tilt_of_each_tail_degrees": [35], "thickness_Å": 10.8, "gauche_bonds_within_the_cell's_tails": 0, "each_molecule's_bonds_to_the_face_Å": ["N–Ta 2.33"], "packings_relaxed_with_the_potential": 56, "DFT's_other_packings_above_it_eV_per_molecule": [0.0, 0.06]}, {"molecules_per_nm²": 3.84, "area_per_molecule_Å²": 26.0, "molecules_in_the_cell": 2, "k_points": "4×8", "energy_per_area_in_rev-vdW-DF2_eV_per_nm²": -6.7, "work_function_of_the_clean_slab_eV": {"rev-vdW-DF2": 5.29, "r²SCAN+rVV10": 5.24, "optB88-vdW": 5.26, "BEEF-vdW": 5.25}, "tilt_of_each_tail_degrees": [49, 49], "thickness_Å": 9.0, "gauche_bonds_within_the_cell's_tails": 0, "each_molecule's_bonds_to_the_face_Å": ["N–Ta 2.32", "N–Ta 2.34"], "packings_relaxed_with_the_potential": 80, "DFT's_other_packings_above_it_eV_per_molecule": [0.0]}], "between_the_densities": {"molecules_per_nm²_with_the_lowest_energy_per_molecule": {"rev-vdW-DF2": 3.84, "r²SCAN+rVV10": 3.84, "optB88-vdW": 3.84, "BEEF-vdW": 4.48}, "one_density_is_within_0.05_eV_of_the_lowest_in_every_method": true, "note": "An added molecule's energy is a small difference between two layers, which magnifies their errors several times."}, "structure_of_one_layer": {"molecules_per_nm²": 4.48, "cell_Å": [[2.537, 4.395, 0.0], [-5.075, 0.0, 0.0], [0.0, 0.0, 42.0]], "atoms_Å": ["Ta -2.54 1.47 1.00 held", "N -1.69 2.93 2.44 held", "Ta -2.54 1.47 3.88 held", "N -1.69 2.93 5.33", "Ta -2.54 1.47 6.79", "N -1.70 2.92 8.20", "Ta -2.54 1.47 9.77", "Ta 0.00 0.00 1.00 held", "N 0.85 1.47 2.44 held", "Ta 0.00 0.00 3.88 held", "N 0.85 1.46 5.33", "Ta -0.00 -0.00 6.78", "N 0.85 1.46 8.20", "Ta 0.00 0.01 9.64", "Ta 0.00 2.93 1.00 held", "N -1.69 0.00 2.44 held", "Ta 0.00 2.93 3.88 held", "N -1.69 0.00 5.33", "Ta 0.00 2.93 6.78", "N -1.70 0.01 8.20", "Ta -0.00 2.94 9.64", "N -2.41 1.49 12.09", "C -2.88 2.62 12.91", "C -2.32 2.68 14.32", "C -2.71 3.98 15.03", "C -2.07 4.16 16.40", "C -2.44 5.49 17.06", "C -1.79 5.71 18.43", "C -2.15 7.04 19.07", "C -1.50 7.26 20.43", "H -1.38 1.38 12.18", "H -2.84 0.60 12.38", "H -3.99 2.60 12.90", "H -2.60 3.55 12.36", "H -2.64 1.80 14.92", "H -1.21 2.62 14.27", "H -3.82 4.02 15.13", "H -2.44 4.83 14.38", "H -2.35 3.32 17.06", "H -0.97 4.10 16.30", "H -2.16 6.32 16.39", "H -3.54 5.54 17.17", "H -0.68 5.64 18.32", "H -2.07 4.88 19.11", "H -3.25 7.10 19.16", "H -1.87 7.86 18.38", "H -0.40 7.21 20.36", "H -1.82 6.48 21.15", "H -1.77 8.23 20.86"]}, "run_times": ["rev-vdW-DF2 relaxation of a molecule in VASP, with the learned potential PET-MAD-S choosing the steps, 2 runs (28 atoms): 209 to 240 s each on 32 vCPUs (AMD EPYC, Intel Xeon).", "single points of a molecule in VASP, in rev-vdW-DF2, optB88-vdW, BEEF-vdW (28 atoms): 288 s on 32 vCPUs (AMD EPYC).", "single points of a molecule in VASP, in r²SCAN+rVV10 (28 atoms): 267 s on 32 vCPUs (AMD EPYC).", "search over packings with the learned potential PET-MAD-S and D3, 2 runs (91 to 105 atoms): 453 to 469 s each on 32 vCPUs (AMD EPYC, Intel Xeon).", "rev-vdW-DF2 relaxation in VASP, with the learned potential PET-MAD-S choosing the steps, 6 runs (91 to 105 atoms): 1,589 to 6,452 s each on 32 vCPUs (AMD EPYC, Intel Xeon).", "rev-vdW-DF2 relaxation in VASP, with the learned potential PET-MAD-S choosing the steps, 10 runs (21 to 49 atoms): 948 to 2,890 s each on 16 vCPUs (AMD EPYC, Intel Xeon).", "single points in VASP, in rev-vdW-DF2, optB88-vdW, BEEF-vdW, 2 runs (91 to 105 atoms): 2,502 to 4,404 s each on 32 vCPUs (AMD EPYC).", "single points in VASP, in r²SCAN+rVV10, 6 runs (21 to 105 atoms): 2,293 to 5,479 s each on 32 vCPUs (AMD EPYC, Intel Xeon).", "single points in VASP, in rev-vdW-DF2, with spin, 2 runs (91 to 105 atoms): 873 to 1,410 s each on 32 vCPUs (AMD EPYC).", "single points in VASP, in rev-vdW-DF2, optB88-vdW, BEEF-vdW, 4 runs (21 to 49 atoms): 1,378 to 3,958 s each on 16 vCPUs (AMD EPYC, Intel Xeon).", "search over packings with the learned potential PET-MAD-S and D3 (49 atoms): 253 s on 16 vCPUs (AMD EPYC).", "single points in VASP, in rev-vdW-DF2, with spin (49 atoms): 1,457 s on 16 vCPUs (AMD EPYC)."]}